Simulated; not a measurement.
{"formula": "SiSe2", "space_group": "P2_1/c", "property": "effective masses", "method": {"name": "r²SCAN+rVV10 without spin–orbit coupling or phonons, as the bare bands' conductivity masses, averaged over each edge's carriers at 300 K", "program": "The DFT code and BoltzTraP2 26.3.1", "known_error": "In our tests against HSE06 with spin–orbit coupling, r²SCAN's mean masses were 8% off for the electrons of 12 semiconductors and 13% off for the holes of nine, which were mostly too light."}, "notes": ["The layers lie in the bc plane.", "A carrier's mass is the harmonic mean over directions.", "The distance to the next band is the least at one k-point, among the states within 0.1 eV of the edge.", "Coordinates of k are in the reciprocal axes of the conventional cell.", "The remaining notes are on the crystal's structure and ground state.", "A crystal with this formula and space group has been made, but this one began from another, predicted structure, and needn't have the same arrangement of atoms.", "The gap in r²SCAN+rVV10 is typically 20 to 30% too narrow, by our tests."], "structure": {"cell": {"a": 6.453, "b": 8.231, "c": 6.161, "beta": 102.83}, "sites": [["Si", "4e", 0.1232, 0.1351, 0.1182], ["Se", "4e", 0.236, 0.6093, 0.509], ["Se", "4e", 0.2567, 0.1354, 0.4944]], "relaxed_in": "r²SCAN+rVV10", "starting_structure": "a guess, made by putting other elements into another crystal's structure, and relaxing or resizing it with learned potentials"}, "values": {"electron_mass_mₑ": 0.65, "electron_masses_by_direction_mₑ": {"normal to the bc plane": 0.48, "along b": 0.78, "along c": 0.81}, "electron_mass_within_layers_mₑ": 0.79, "electron_density_of_states_mass_mₑ": 1.0, "effective_density_of_conduction_states_at_300_K_per_cm3": 2.6e+19, "conduction_bottom_at": "near k = (0.46, 0.01, −0.3)", "distance_to_the_next_conduction_band_eV": 0.15, "hole_mass_mₑ": 1.6, "hole_masses_by_direction_mₑ": {"along b": 1.2, "normal to the ab plane": 1.3, "along a": 3.1}, "hole_mass_within_layers_mₑ": 1.3, "hole_density_of_states_mass_mₑ": 3.8, "effective_density_of_valence_states_at_300_K_per_cm3": 1.9e+20, "valence_top_at": "near k = (0.34, 0.38, 0.38)", "distance_to_the_next_valence_band_eV": 0.0}, "ground_state": {"method": "r²SCAN+rVV10", "program": "dft", "energy_above_hull_meV_per_atom": 0, "magnetic_order": "none"}, "run_times": {"this_property": ["r²SCAN+rVV10 single point with band energies, 6 runs (12 atoms, 36 k-points): from 11 s (bands at 55 k-points) to 19 s (bands at 320 k-points) on 16 vCPUs (AMD EPYC), summing to 96 s.", "r²SCAN+rVV10 single point with band energies (12 atoms, 36 k-points, bands at 1 k-point): 11 s on 4 vCPUs (AMD EPYC).", "BoltzTraP2, band interpolation and Boltzmann transport (12 atoms, 9 bands, 784 irreducible k-points): 25 s on 4 vCPUs (Intel Xeon).", "Together these used 28 vCPU-minutes."]}}